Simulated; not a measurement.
{"material": "P-3m1 SbTe(0001) on R-3 NiTiO₃(0001)", "family": "junctions of semiconductors and insulators", "design": {"substrate": "NiTiO3", "film": "SbTe", "fit": 1}, "method": "Our DFT code. r²SCAN+rVV10 with PAW at 480 eV and a dipole correction, on two stoichiometric slabs that meet at one interface, in vacuum. A metal's slab is about 12 Å thick, and another's about 18 to 22 Å, or less in the densest crystals. The learned potential PET-MAD, with D3, thins the strained film, relaxes each slab's far face, and searches the placings of a few stored endings. It moves a magnetic metal, and some other magnets, only as a whole, and those thin as a usual metal does. For up to three pairs of endings, DFT then relaxes up to 6 Å on each side of the interface, with the rest of the film rigid, and the same atoms of each slab alone. The values are those of the pair with the highest work of separation less the cost of its two cuts, which is the potential's less what the bare slabs gain in DFT. Band edges are the unstrained bulk crystals' in HSE06, plus spin–orbit shifts from r²SCAN in VASP where an element is as heavy as Cu (in a magnet, only with Se, Br, Te or I). They are lined up by the atoms' potentials in each slab's middle, and followed to the interface along any field there. Where a metal's carriers enter r²SCAN's own bands, they are read just behind the relaxed atoms. The crystals were relaxed once beforehand in VASP's r²SCAN+rVV10, and PET-MAD ranked their faces.", "check_against_measurements": {"summary": "The valence offsets were compared with published measurements on 103 pairs, whatever face was measured, and the conduction offsets on 40, many of them derived from measured gaps. They were 0.91 and 0.93 eV off (root mean square). Half of the valence offsets were within 0.38 eV, but 19 missed by over 1 eV, and the worst by 3.9 eV. Sorted afterwards, those with a face that is said to be made neutral by a partly filled plane, or with a warning of a field, did no better than predicting no change, and those with a gap of over 6 eV were about 1.2 eV off. The work and the dipole are unchecked. About a fifth of the library was added after this comparison: most of its magnets, ordered alloys and semimetals, every crystal of over 24 atoms, and those with Pr, Nd or a noble gas.", "properties": {"valence offset": {"bar": "missed, with a mean error in a change of 0.92 eV, against a bar of 0.35 and 1.76 for predicting no change", "least_change_taken_as_resolved": "0.95 eV"}, "conduction offset": {"bar": "missed, with a mean error in a change of 0.70 eV, against a bar of 0.35 and 1.42 for predicting no change", "least_change_taken_as_resolved": "0.95 eV"}}}, "known_limit": "Our DFT code often warns that a k-mesh, which is shifted off Γ, lacks the crystal's symmetry. For 107 bulk crystals with that warning, the HSE06 gaps were within 0.1 eV of VASP's. Its effect on the slabs is untested.", "no_result": "The band edges of bulk SbTe couldn't be calculated, so no DFT was run on the interface. The electrons did not reach self-consistency.", "run_times": ["structure search with the learned potential PET-MAD and D3 (168 atoms): 250 s on 16 vCPUs (AMD EPYC).", "r²SCAN+rVV10 potentials and edges of a bulk crystal in our DFT code, 2 runs (12 to 20 atoms): 6 to 50 s each on 16 vCPUs (AMD EPYC, Intel Xeon).", "HSE06 band edges of a bulk crystal in our DFT code (20 atoms): 26 s on 60 vCPUs (Intel Xeon).", "HSE06 band edges of a bulk crystal in our DFT code (12 atoms): 38 s on 16 vCPUs (AMD EPYC).", "a step, with no result: 763 s on 16 vCPUs (AMD EPYC)."]}